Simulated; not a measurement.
{"material": "Fm-3m CaF₂(111) on I-42d SiO₂(110)", "family": "junctions of semiconductors and insulators", "design": {"substrate": "SiO2 I-42d", "film": "CaF2", "fit": 1}, "method": "One abrupt interface between two stoichiometric slabs in vacuum, at 0 K, with the film strained to the substrate. Indices are on the axes of each space group's standard setting. Each crystal was relaxed beforehand in r²SCAN+rVV10 in VASP. The learned potential PET-MAD ranked its faces and endings, and with D3 chose the arrangement, and but for magnetic metals and some other magnets set the film's thinning and inner displacements and each slab's far face, which DFT holds as they are. r²SCAN+rVV10 in our DFT code (PAW, 480 eV, dipole correction) relaxed up to 6 Å on each side of the interface, and the same atoms of each slab alone, for up to three pairs of endings. The values are those of the pair with the highest work of separation less the cost of its two cuts, which is the potential's less what the bare slabs gain in DFT. That pair's bare substrate is then looked up in a table, made once beforehand, of the slabs that this library's calculations relaxed for the same cut of that face. The lowest in the same cell and on the same k-mesh is taken, unless one on another mesh, or in a smaller cell that tiles this one, is clearly lower. Any with more paired anions is passed over. The table's slab is run as it stands, in this cell and on this k-mesh, and here it's 0.98 J/m² lower than the search's own. So the work of separation, the substrate's bare levels and the dipole are that slab's. The bare film is the search's own, and may not be its lowest. The field that carries the joined cell's band edges to the interface is still fitted with the search's own slab. Band edges are those of the unstrained bulk crystals in HSE06, plus any spin–orbit shift, lined up by the atoms' potentials in each slab's middle, and followed to the interface along any field there.", "check_against_measurements": {"summary": "The valence offsets were compared with published measurements on 103 pairs, whatever face was measured, and the conduction offsets on 40, many of them derived from measured gaps. They were 0.91 and 0.93 eV off (root mean square). Half of the valence offsets were within 0.38 eV, but 19 missed by over 1 eV, and the worst by 3.9 eV. Sorted afterwards, those with a face that is said to be made neutral by a partly filled plane, or with a warning of a field, did no better than predicting no change, and those with a gap of over 6 eV were about 1.2 eV off. The work and the dipole are unchecked. About a fifth of the library was added after this comparison: most of its magnets, ordered alloys and semimetals, every crystal of over 24 atoms, and those with Pr, Nd or a noble gas.", "properties": {"valence offset": {"bar": "missed, with a mean error in a change of 0.92 eV, against a bar of 0.35 and 1.76 for predicting no change", "least_change_taken_as_resolved": "0.95 eV"}, "conduction offset": {"bar": "missed, with a mean error in a change of 0.70 eV, against a bar of 0.35 and 1.42 for predicting no change", "least_change_taken_as_resolved": "0.95 eV"}}}, "known_limit": "Our DFT code often warns that a k-mesh, which is shifted off Γ, lacks the crystal's symmetry. For 107 bulk crystals with that warning, the HSE06 gaps were within 0.1 eV of VASP's. Its effect on the slabs is untested.", "warnings": ["Nothing tests how far the two crystals would react in time, or whether this interface could be grown. Other faces, endings or oxygen contents can give very different values."], "caution": "Some of these results are doubtful; see the notes after them.", "substrate": {"formula": "SiO2", "space_group": "I-42d", "lattice_lengths_A": [4.886, 4.886, 7.298], "face": "(110)", "cells_in_the_ending": 1, "outer_planes_before_relaxing": "O, Si at 0.5 Å, O at 1.0 Å, O at 1.7 Å", "on_the_relaxed_bare_face": "each element's outermost atom lies at a depth of 0.0 Å for O and 1.2 Å for Si", "hse06_gap_eV": 7.83, "r2scan_rvv10_gap_without_spin_orbit_coupling_eV": 6.53, "spin_orbit_coupling_included": false, "bare_ionisation_energy_eV": 9.66, "bare_electron_affinity_eV": 1.83}, "film": {"formula": "CaF2", "space_group": "Fm-3m", "lattice_lengths_A": [5.427, 5.427, 5.427], "face": "(111)", "cells_in_the_ending": 1, "outer_planes_before_relaxing": "F, Ca at 0.8 Å, F at 1.6 Å", "on_the_relaxed_bare_face": "each element's outermost atom lies at a depth of 0.0 Å for F and 0.8 Å for Ca", "note": "The lattice lengths are the unstrained crystal's, and the bare levels the strained film's.", "hse06_gap_eV": 9.49, "r2scan_rvv10_gap_without_spin_orbit_coupling_eV": 7.94, "spin_orbit_coupling_included": false, "bare_ionisation_energy_eV": 9.78, "bare_electron_affinity_eV": 0.29}, "fit": "4 cells of CaF₂(111) on 2 of SiO₂(110), with [1-21] along [1-10], in 50.4 Å² and 138 atoms; the film is strained by +4.0% and −4.9% in the plane and +0.9% along its normal", "values": {"valence_offset_eV": -0.97, "conduction_offset_eV": 0.69, "work_of_separation_J_per_m2": 0.66, "shortest_distance_across_A": 1.6, "interface_dipole_eV": -0.85, "alignment": "straddling (type I), with the lower conduction edge in SiO₂ and the higher valence edge in SiO₂"}, "standard_errors": {}, "definitions": {"valence_offset_eV": "The film's valence edge less the substrate's.", "conduction_offset_eV": "The film's conduction edge less the substrate's.", "work_of_separation_J_per_m2": "The energy to part the interface into two relaxed slabs, with the film still strained.", "shortest_distance_across_A": "The shortest distance between an atom of the substrate and one of the film.", "interface_dipole_eV": "How far joining raises the film's levels against the substrate's, from where a common vacuum level puts them."}, "search": ["the learned potential PET-MAD, with D3's dispersion, relaxed 32 placings, and has a work of separation of 1.46 J/m² for this one, against its own bare slabs", "SiO₂ ends, before relaxing and in one cell of its face, in O, Si at 0.5 Å, O at 1.0 Å, O at 1.7 Å", "CaF₂ ends, before relaxing and in one cell of its face, in F, Ca at 0.8 Å, F at 1.6 Å"], "other_endings": [], "bonding": "shortest distance across 1.60 Å (F–Si, the film's atom first); contacts within 1.17 times their covalent radii and 0.7 Å of both atoms' shortest: F–Si 4.0 per nm² at 1.60–1.62 Å, Ca–O 9.9 per nm² at 2.37–2.62 Å", "structure": {"cell_A": [[4.75, 5.017, 0.0], [-5.3, 5.017, 0.0], [0.0, 0.0, 50.4]], "symbols": "O Si O O Si O O Si O O Si O O Si O O Si O O Si O O Si O O Si O O Si O O Si O O Si O O Si O O Si O O Si O O Si O O Si O O Si O O Si O O Si O O Si O O Si O F Ca F F Ca F F Ca F F Ca F F Ca F F Ca F F Ca F F Ca F F Ca F F Ca F F Ca F F Ca F F Ca F F Ca F F Ca F F Ca F F Ca F F Ca F F Ca F F Ca F F Ca F F Ca F F Ca F F Ca F", "substrate_atoms": 66, "positions_from_the_learned_potential_A": [[0.73, 2.08, 6.6], [1.91, 2.48, 7.45], [2.5, 3.94, 7.73], [-2.57, 6.5, 8.42], [-2.77, 4.99, 8.94], [0.75, 4.74, 9.47], [3.26, 4.74, 10.17], [-5.29, 5.02, 10.7], [0.19, 1.53, 11.18], [0.05, 4.03, 11.93], [-0.14, 2.51, 12.43], [-1.92, 7.26, 12.92], [0.86, 2.24, 13.66], [2.38, 2.51, 14.15], [2.56, 4.03, 14.64], [-2.6, 6.54, 15.39], [-2.79, 5.02, 15.88], [0.73, 4.75, 16.37], [3.24, 4.75, 17.12], [-5.3, 5.02, 17.61], [0.19, 1.53, 18.1], [0.05, 4.03, 18.84], [-0.14, 2.51, 19.33], [-1.92, 7.16, 19.78], [0.89, 2.22, 20.55], [-2.88, 7.47, 21.03], [2.73, 4.0, 21.42], [-2.49, 6.55, 22.3], [-2.71, 5.09, 22.95], [0.79, 4.45, 23.04], [3.25, 4.76, 23.92], [-0.61, 9.57, 24.59], [4.62, 5.01, 26.1], [0.45, 7.1, 6.6], [1.63, 7.49, 7.45], [-2.53, 3.94, 7.73], [2.46, 6.5, 8.42], [2.25, 4.99, 8.94], [-4.27, 4.74, 9.47], [-1.76, 4.74, 10.17], [-0.26, 5.02, 10.7], [-0.09, 6.55, 11.18], [-0.22, 9.05, 11.93], [-0.41, 7.53, 12.43], [-1.65, 2.24, 12.92], [0.59, 7.26, 13.66], [-2.65, 2.51, 14.15], [-2.46, 4.03, 14.64], [2.43, 6.54, 15.39], [2.24, 5.02, 15.88], [-4.3, 4.75, 16.37], [-1.79, 4.75, 17.12], [-0.27, 5.02, 17.61], [-0.09, 6.54, 18.1], [-0.22, 9.05, 18.84], [-0.41, 7.53, 19.33], [-1.65, 2.34, 19.88], [0.57, 7.27, 20.57], [2.06, 7.56, 21.11], [-2.63, 4.02, 21.73], [2.36, 6.49, 22.27], [2.28, 4.94, 22.66], [-4.16, 5.12, 23.68], [-1.61, 4.7, 24.06], [-0.07, 4.29, 24.41], [0.48, 4.96, 25.74], [-1.25, 4.49, 43.8], [-1.8, 6.56, 42.97], [0.34, 6.16, 42.16], [-1.85, 6.5, 40.63], [0.27, 6.1, 39.83], [-1.3, 4.44, 39.02], [0.22, 6.05, 37.47], [-1.34, 4.39, 36.67], [-1.86, 6.5, 35.86], [-1.36, 4.37, 34.3], [-1.87, 6.48, 33.5], [0.26, 6.09, 32.7], [-1.92, 6.45, 31.14], [0.23, 6.05, 30.37], [-1.37, 4.34, 29.56], [0.22, 5.91, 28.13], [-1.42, 4.4, 27.24], [-1.99, 6.42, 26.5], [1.4, 1.98, 43.8], [0.85, 4.05, 42.97], [2.98, 3.65, 42.16], [0.8, 3.99, 40.63], [2.92, 3.59, 39.83], [1.35, 1.93, 39.02], [2.87, 3.54, 37.47], [1.31, 1.89, 36.67], [0.79, 4.0, 35.86], [1.29, 1.86, 34.3], [0.78, 3.98, 33.5], [2.91, 3.58, 32.7], [0.74, 3.94, 31.13], [2.83, 3.54, 30.29], [1.29, 1.86, 29.52], [2.59, 3.55, 27.83], [1.24, 1.68, 27.19], [-0.12, 2.7, 24.8], [-0.2, 8.25, 43.8], [-0.2, 0.29, 42.97], [-3.36, 4.9, 42.16], [4.5, 5.25, 40.63], [-3.43, 4.84, 39.83], [-0.25, 8.2, 39.02], [-3.48, 4.79, 37.47], [-0.29, 8.16, 36.67], [4.49, 5.25, 35.86], [-0.31, 8.14, 34.3], [4.48, 5.23, 33.5], [-3.44, 4.83, 32.7], [4.44, 5.17, 31.15], [-3.49, 4.78, 30.37], [-0.39, 8.12, 29.48], [-3.55, 4.72, 28.07], [-0.33, 7.92, 27.16], [-0.38, 7.98, 24.63], [2.45, 5.74, 43.8], [-2.85, 2.8, 42.97], [-0.72, 2.4, 42.16], [1.85, 7.76, 40.63], [-0.78, 2.34, 39.83], [2.4, 5.69, 39.02], [-0.83, 2.28, 37.47], [2.36, 5.65, 36.67], [1.84, 7.76, 35.86], [2.34, 5.63, 34.3], [1.83, 7.74, 33.5], [-0.79, 2.32, 32.7], [1.76, 7.69, 31.14], [-0.83, 2.26, 30.34], [2.42, 5.68, 29.48], [-0.78, 2.27, 27.9], [2.32, 5.67, 27.05], [-2.92, 2.76, 26.42]], "relaxed_positions_A": [[0.73, 2.08, 6.6], [1.91, 2.48, 7.45], [2.5, 3.94, 7.73], [-2.57, 6.5, 8.42], [-2.77, 4.99, 8.94], [0.75, 4.74, 9.47], [3.26, 4.74, 10.17], [-5.29, 5.02, 10.7], [0.19, 1.53, 11.18], [0.05, 4.03, 11.93], [-0.14, 2.51, 12.43], [-1.92, 7.26, 12.92], [0.86, 2.24, 13.66], [2.38, 2.51, 14.15], [2.56, 4.03, 14.64], [-2.6, 6.54, 15.39], [-2.79, 5.02, 15.88], [0.73, 4.75, 16.37], [3.24, 4.75, 17.12], [-5.3, 5.02, 17.61], [0.19, 1.53, 18.1], [0.05, 4.03, 18.84], [-0.14, 2.51, 19.33], [-1.91, 7.18, 19.81], [0.88, 2.2, 20.57], [-2.9, 7.46, 21.06], [2.62, 3.99, 21.47], [-2.54, 6.53, 22.34], [-2.71, 5.05, 22.96], [0.73, 4.68, 23.17], [3.2, 4.72, 23.94], [-0.64, 9.59, 24.58], [4.62, 5.19, 26.05], [0.45, 7.1, 6.6], [1.63, 7.49, 7.45], [-2.53, 3.94, 7.73], [2.46, 6.5, 8.42], [2.25, 4.99, 8.94], [-4.27, 4.74, 9.47], [-1.76, 4.74, 10.17], [-0.26, 5.02, 10.7], [-0.09, 6.55, 11.18], [-0.22, 9.05, 11.93], [-0.41, 7.53, 12.43], [-1.65, 2.24, 12.92], [0.59, 7.26, 13.66], [-2.65, 2.51, 14.15], [-2.46, 4.03, 14.64], [2.43, 6.54, 15.39], [2.24, 5.02, 15.88], [-4.3, 4.75, 16.37], [-1.79, 4.75, 17.12], [-0.27, 5.02, 17.61], [-0.09, 6.54, 18.1], [-0.22, 9.05, 18.84], [-0.41, 7.53, 19.33], [-1.66, 2.33, 19.85], [0.58, 7.29, 20.58], [2.08, 7.56, 21.09], [-2.54, 4.02, 21.72], [2.4, 6.49, 22.24], [2.24, 4.97, 22.69], [-4.2, 4.99, 23.6], [-1.65, 4.68, 24.14], [-0.17, 3.99, 24.31], [0.38, 4.02, 25.8], [-1.25, 4.54, 43.72], [-1.8, 6.62, 42.89], [0.33, 6.22, 42.08], [-1.86, 6.56, 40.55], [0.27, 6.16, 39.75], [-1.3, 4.5, 38.94], [0.22, 6.1, 37.39], [-1.35, 4.45, 36.59], [-1.86, 6.56, 35.78], [-1.36, 4.43, 34.22], [-1.88, 6.54, 33.42], [0.26, 6.14, 32.62], [-1.93, 6.49, 31.08], [0.22, 6.07, 30.28], [-1.38, 4.41, 29.49], [0.23, 5.92, 27.93], [-1.51, 4.39, 27.18], [-2.0, 6.47, 26.52], [1.4, 2.04, 43.72], [0.85, 4.11, 42.89], [2.98, 3.71, 42.08], [0.79, 4.05, 40.55], [2.92, 3.65, 39.75], [1.35, 1.99, 38.94], [2.87, 3.59, 37.39], [1.3, 1.94, 36.59], [0.79, 4.05, 35.78], [1.29, 1.92, 34.22], [0.77, 4.03, 33.42], [2.91, 3.63, 32.62], [0.72, 3.98, 31.08], [2.83, 3.58, 30.26], [1.29, 1.95, 29.46], [2.72, 3.62, 27.84], [1.21, 1.9, 27.08], [-0.32, 2.46, 23.89], [-0.2, 8.31, 43.72], [-0.2, 0.34, 42.89], [-3.37, 4.96, 42.08], [4.49, 5.31, 40.55], [-3.43, 4.9, 39.75], [-0.25, 8.26, 38.94], [-3.48, 4.85, 37.39], [-0.3, 8.21, 36.59], [4.49, 5.31, 35.78], [-0.31, 8.19, 34.22], [4.47, 5.29, 33.42], [-3.44, 4.89, 32.62], [4.43, 5.23, 31.07], [-3.5, 4.85, 30.29], [-0.37, 8.13, 29.48], [-3.63, 4.78, 28.01], [-0.36, 8.04, 27.2], [-0.46, 8.0, 24.78], [2.45, 5.8, 43.72], [-2.85, 2.85, 42.89], [-0.72, 2.45, 42.08], [1.84, 7.82, 40.55], [-0.78, 2.39, 39.75], [2.4, 5.75, 38.94], [-0.83, 2.34, 37.39], [2.35, 5.71, 36.59], [1.84, 7.82, 35.78], [2.34, 5.68, 34.22], [1.82, 7.8, 33.42], [-0.79, 2.38, 32.62], [1.76, 7.75, 31.07], [-0.85, 2.31, 30.27], [2.36, 5.7, 29.46], [-0.87, 2.25, 27.92], [2.35, 5.69, 27.04], [-2.98, 2.72, 26.41]], "largest_force_eV_per_A": 0.047}, "notes_on_the_results": {"warnings": ["The joined cell has rearranged, moving an atom of O in SiO₂ by 2.7 Å and an atom of F in CaF₂ by 3.1 Å, and another search could end elsewhere.", "The crystals have begun to react or mix, and the values include that. These atoms have lost at least half of their shortest bonds to their own crystal, and are bonded to the other: 2 F of CaF₂ (from Ca to Si).", "Alone, the slab of SiO₂ has rearranged, moving an atom of O by 2.7 Å. Its bare levels are that slab's, and the work is measured against it.", "The method joins the film to the table's slab again only where under 0.5 J/m² of work is left, so this joined cell is the search's own, and may not be the lowest. A lower one would have a higher work, and could have another line-up and dipole.", "The comparison with measurements had each search's own bare slabs and joined cell, so it doesn't test a work that is found this way."]}, "run_times": ["structure search with the learned potential PET-MAD and D3 (138 atoms): 578 s on 16 vCPUs (AMD EPYC).", "r²SCAN+rVV10 potentials and edges of a bulk crystal in our DFT code, 2 runs (3 to 6 atoms): 6 to 9 s each on 16 vCPUs (AMD EPYC, Intel Xeon).", "HSE06 band edges of a bulk crystal in our DFT code, 2 runs (3 to 6 atoms): 5 to 8 s each on 16 vCPUs (AMD EPYC, Intel Xeon).", "r²SCAN+rVV10 relaxation of a slab in our DFT code, 3 runs (66 to 138 atoms): 31 to 184 s each on 16 vCPUs (AMD EPYC, Intel Xeon).", "r²SCAN+rVV10 single point of a slab in our DFT code, 3 runs (66 to 138 atoms): 24 to 137 s each on 16 vCPUs (AMD EPYC).", "r²SCAN+rVV10 single point of the table's slab in our DFT code (66 atoms): 62 s on 16 vCPUs (Intel Xeon).", "HSE06 band edges of SiO₂, at listed points and over the zone, in our DFT code (6 atoms): 9 s on 16 vCPUs (AMD EPYC).", "HSE06 band edges of CaF₂, at listed points and over the zone, in our DFT code (3 atoms): 7 s on 16 vCPUs (AMD EPYC)."]}